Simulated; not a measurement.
{"reaction": "Rh(acac) + Cl2 → Rh(acac)Cl2", "what": "Oxidative addition in the gas: the metal inserts into the Cl–Cl bond of Cl2.", "abbreviations": {"acac": "acetylacetonate, C5H7O2"}, "about": "One reaction of two uncharged molecules in the gas. The first is a precursor for atomic layer or chemical vapour deposition, a fragment of one or the product of its earlier exchanges, and the other a co-reactant, etchant, by-product or radical that it may meet. Such reactions run where doses overlap, and are only analogues of those on a surface. The reaction was listed by rule, so the same pair may react faster in another way, and its molecules may never have been made. Each is taken as a monomer, though some, such as BH3 and many of Al's, dimerise. Formulas show which atoms are joined, and no multiple bonds.", "method": {"program": "PySCF 2.15.1, in Gaussian basis sets with density fitting. Elements beyond Kr have scalar-relativistic core potentials, and lighter ones no relativity.", "search": "The learned potential OrbMol-v2 searched each molecule's shapes, conformers and spins. It sought the path from random guesses with the bonds half made, and by drawing the free molecules together, and followed each saddle down on both sides. Isomers of one complex are taken to interconvert freely.", "structures": "The lowest few forms of each molecule and the lowest path's saddles were relaxed in ωB97X-D3(BJ), in def2-TZVP with def2-SVP on C and H. So were that path's intermediates, and the reactants' complex and the deepest one where the potential binds them by over 34 kJ/mol, in one whole spin. That functional also gave the harmonic vibrations (by finite differences), the dipoles, the Mayer bond orders and the Hirshfeld charges, whose free atoms are spherical, spin-restricted Hartree–Fock ones.", "energies": "Single points on those structures in def2-TZVPD, with no counterpoise correction. ωB97M-V is the main method, and each molecule has the spin that is lowest in it. Open shells are unrestricted, and so is a singlet saddle, pair's complex or molecule with a partly filled d shell, where ωB97X-D3(BJ) finds that lower. Those states were tested for stability only in that functional, from which the others start. The d⁰ molecules of Cr, Ru and Os were tested too, unless a doubt says otherwise, but are taken as open shells only where all four functionals prefer that by 8 kJ/mol or more, since exact exchange favours it. Other singlet molecules are restricted and untested. r²SCAN has no exact exchange, and usually puts barriers too low. Spin–orbit coupling is left out, but for the levels of free O, OH and halogen atoms, which are from separate first-order PBE0 runs in our DFT code.", "thermal_terms": "Ideal gases at 1 bar, of rigid rotors with unscaled harmonic vibrations, each in one conformer. The entropy of modes under about 100 cm⁻¹ is damped by Grimme's formula. All the methods share these terms.", "rates": "Transition-state theory from the free reactants over each saddle, with Eckart's tunnelling. That is in series with their meeting, as hard spheres 5 Å across, and with the products' parting, by detailed balance with such a meeting (or for a single product, with its falling apart at kT/h). They're forward rates, in the limit of high pressure, with any complex in a steady state. An error of 10 kJ/mol changes one eightfold at 300 °C. The shared entropies' error can be tenfold too, and isn't in the spread."}, "known_errors": ["Against measurements on small molecules, ωB97M-V missed three of our five marks. Its reaction enthalpies are off by 7 kJ/mol on average (8%) in 27 cases with no transition metal, which passed, and by 20 (24%) in 14 with one, which missed. Its 16 rates of abstraction are off threefold on average, which passed. Its 12 other rates are off twentyfold, and their changes between like cases by 106%, which missed. The worst are its only two of transition metals: Ti(NMe2)4 with NH3 is ten million times too slow, for no known reason, and Fe(CO)4 with H2, which changes spin, 20,000 times too fast. Its 20 activation energies are off by 7 kJ/mol (42%), which missed. In that order CCSD(T), which lacks that Ti case, is off by 6%, 16%, elevenfold, eightfold and 21%. Four more cases have no calculated rate. Nearly all the rates are of silanes and germanes, and none is of Mo, W, Ru, Rh or Ir, nor of an exchange between centres, a silylation, an addition to an oxo or a transfer of O.", "In 47 random cases with a rate, most of them small, a separate search from other random starts gave one over ten times higher in 1 (2%), by 300,000 times, and over ten times lower in 2.", "DFT refines only the potential's lowest saddle for a stage, unless that fails. "], "molecules": {"Rh(acac)": {"spin": "triplet", "other_spins_over_it_kJ_mol": {"singlet, as one determinant that mixes spins (⟨S²⟩ is 0.48 in ωB97M-V), so the pure spin's gap can be twice this": {"ωB97M-V": 2.5, "PW6B95-D3(BJ)": -4.1, "PBE0-D3(BJ)": 1.7, "r²SCAN-D4": -6.0}}, "charges_e": ["Rh +0.36"], "dipole_D": 0.15, "symmetry_number": 2}, "Cl2": {"spin": "singlet", "reacting_bonds": ["Cl–Cl 1.98 Å, order 1.10"], "charges_e": ["Cl -0.00"], "dipole_D": 0.0, "symmetry_number": 2}, "Rh(acac)Cl2": {"spin": "triplet", "other_spins_over_it_kJ_mol": {"singlet": {"ωB97M-V": 1.0, "PW6B95-D3(BJ)": 7.9, "PBE0-D3(BJ)": 14.2, "r²SCAN-D4": 23.7}}, "reacting_bonds": ["Rh–Cl 2.21 Å, order 1.08"], "charges_e": ["Rh +0.51"], "dipole_D": 7.55, "symmetry_number": 2}}, "the_parted_bond_in_the_product": "Cl–Cl 3.25 Å, order 0.03", "reaction_enthalpy_at_298_K_kJ_mol": {"ωB97M-V": -297.9, "PW6B95-D3(BJ)": -318.5, "PBE0-D3(BJ)": -328.3, "r²SCAN-D4": -397.9, "range": "100.0 kJ/mol, 30% of their mean size", "signs": "agree"}, "of_which_zero_point_kJ_mol": 5.7, "reaction_entropy_at_298_K_J_mol_K": -151.4, "ωB97M-V_reaction_free_energy_at_1_bar_kJ_mol": {"100 °C": -240.9, "200 °C": -225.1, "300 °C": -209.4, "400 °C": -193.8}, "paths": [{"whole_spin": "triplet", "tries": 80, "path": "The lowest found. A lower one may exist.", "stages": [{"no_barrier": "On the potential the free reactants can fall together into the product with no barrier. ωB97X-D3(BJ) single points at 24 places on that approach, from -4 to -318 kJ/mol over those molecules in their lowest spins, show none over 4 kJ/mol, though one between two of them wouldn't show, and that functional and basis tend to bind more than ωB97M-V does."}], "lowest_complexes_found": [{"what": "the reactants' complex", "enthalpy_over_the_free_reactants_at_298_K_kJ_mol": {"ωB97M-V": -58.0, "PW6B95-D3(BJ)": -73.5, "PBE0-D3(BJ)": -83.3, "r²SCAN-D4": -123.2, "range": "65.2 kJ/mol, 77% of their mean size", "signs": "agree"}, "entropy_at_298_K_J_mol_K": -136.4, "parting": ["Cl–Cl 2.04 Å, order 0.95"], "forming": ["Rh–Cl 3.59 Å, order 0.13", "Rh–Cl 2.29 Å, order 0.62"], "charge_on_the_first_reactants_atoms_e": -0.04, "spin_on_them": 1.97}]}], "rates": {"no_saddle": "The methods enter only by the reaction's free energy, so their agreement says nothing of the rate's error.", "°C": [100, 200, 300, 400], "log10_rate_constant_cm3_per_molecule_and_s": {"hard spheres": [-9.5, -9.5, -9.4, -9.4]}, "ωB97M-V_log10_chance_per_collision": [0.0, 0.0, 0.0, 0.0], "ωB97M-V_limited_at_300_°C_by": "the reactants' meeting, so this is only a ceiling, and the need to line up can make the real rate far lower"}, "doubts": ["A single product has to lose its energy in collisions, so at a reactor's low pressure the rate can be far lower, or the product may fall apart in another way.", "Some of these results are doubtful; see the notes after them."], "notes_on_the_results": {"doubts": ["Rh(acac) is lower as a singlet in PW6B95-D3(BJ) (4 kJ/mol) and r²SCAN-D4 (6 kJ/mol), but every method's values are for the triplet."]}, "run_times": ["search over shapes, conformers and spins, with the learned potential OrbMol-v2, 3 runs (2 to 17 atoms): 12 to 76 s each on 4 vCPUs (AMD EPYC, Intel Xeon).", "ωB97X-D3(BJ) relaxations and vibrations, and single points in four functionals, in PySCF, 2 runs (15 to 17 atoms): 2,084 to 8,407 s each on 8 vCPUs (AMD EPYC).", "ωB97X-D3(BJ) relaxations and vibrations, and single points in four functionals, in PySCF (2 atoms): 15 s on 4 vCPUs (Intel Xeon).", "search for a reaction's path, with the learned potential OrbMol-v2 (17 atoms): 301 s on 16 vCPUs (Intel Xeon).", "ωB97X-D3(BJ) single points along a path, in PySCF (17 atoms): 8,383 s on 8 vCPUs (AMD EPYC).", "ωB97X-D3(BJ) relaxation of a complex, its vibrations, and single points in four functionals, in PySCF (17 atoms): 8,313 s on 8 vCPUs (AMD EPYC)."]}